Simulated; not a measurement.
{"formula": "CaPd5B2", "space_group": "Immm", "property": "Bader charges", "method": {"name": "r²SCAN, with Bader's analysis of the density", "program": "our DFT code", "known_error": "In our tests on over 100 crystals, our DFT code's and VASP's mean charges of an element differed by 0.01 e in the median, and by about 0.3 e at most, in perchlorates, where our DFT code's match a calculation with all the electrons."}, "notes": ["Sites are numbered by element in the order of the structure's list, and are given only where an element's atoms differ by 0.05 e or more.", "A Bader charge is not an oxidation state: in a salt it's usually smaller, and in an alloy it also counts how the atoms share the space.", "Our own script averages the atoms' charges, and gives any maximum of the density on a bond between two like atoms of a non-metal or metalloid to those atoms.", "Electrons between the atoms, as in an electride, count as an atom's unless the density has a maximum there."], "values": {"mean_charges_e": {"Ca": 1.44, "Pd": -0.34, "B": 0.14}, "charges_of_unlike_sites_e": {"Pd1": -0.4, "Pd2": -0.33}, "mean_basin_volumes_Å3": {"Ca": 12.6, "Pd": 17.2, "B": 8.2}}, "structure": {"cell": {"a": 3.96, "b": 6.204, "c": 9.379}, "sites": [["Ca", "2a", 0, 0, 0], ["Pd", "2d", 0.5, 0, 0.5], ["Pd", "8l", 0, 0.2145, 0.3441], ["B", "4j", 0.5, 0, 0.2749]], "relaxed_in": "r²SCAN", "starting_structure": "a guess, made by putting other elements into a known structure and scaling its cell"}, "ground_state": {"method": "r²SCAN", "program": "our DFT code", "energy_above_hull_meV_per_atom": 106, "magnetic_order": "none"}, "run_times": {"this_property": ["Our DFT code, r²SCAN single point with Bader charges (8 atoms, 864 k-points): 24 s on 4 vCPUs (AMD EPYC)."]}}